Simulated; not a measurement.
{"title": "Ordered monolayers of R–C≡CH (R = octyl) on bare Mo(110)", "method": "Plane-wave PAW DFT in VASP 6.6.1, at 0 K with no vibrations. rev-vdW-DF2 relaxed the structures, and r²SCAN+rVV10, optB88-vdW and BEEF-vdW are single points on those. The three vdW-DFs use VASP's recommended PAW datasets at 500 eV, and r²SCAN+rVV10 harder ones at 600 eV. The single points have real-space projectors, a dipole correction and on a metal a finer mesh of k-points than the relaxations. Smearing is Gaussian, of 0.15 eV on a metal and otherwise 0.03, and energies are extrapolated to none. At each density, rigid molecules with extended chains were packed from random starts, the learned potential PET-MAD-S with D3 relaxed and varied the best of those, and DFT relaxed the lowest few. The free molecule is the lowest of up to four conformers, with its chain extended.", "known_errors": "This kind of calculation missed our marks against measured monolayers, each of which was compared at its measured density, or else at the one with the lowest energy per molecule. For 33 layers the change of work function was off by 0.5 to 0.6 eV (69 to 87%, by the functional), mostly too negative, which is about as poor as guessing one value. Only 8 of those were measured from a clean face, and there rev-vdW-DF2 was off by 0.4 eV (56%). The tilts of 22 were off by 23° (109%), mostly too large. The thicknesses of 13 were off by 18%, and the densities of 18 by 19%, both mostly too small. The energies are unchecked. A second, harder search of 55 random layers found a packing over 0.1 eV lower for 3 of them, by up to 0.3 eV (16%). It moved their changes of work function, which depend strongly on the packing, by about 0.14 eV (12%) on average, and by up to 1.6 eV. Finer k-points moved 16 layers' energies by at most 0.02 eV (0.3% on average). The layer is a perfect crystal with at most three molecules in its cell, on a flat face. So small a cell can space the heads unevenly, which overstates a layer's crowding. A real layer has disordered chains, domains and pinholes, and may rebuild the face, as thiolates do on Cu, Ag and Au by binding adatoms. The search started from the stated form of the head, with acidic protons free to move, so another form may be lower. No barrier to forming the layer, or to its falling apart, was calculated. The energies leave out the entropy that a gas loses on binding, and any solvent, so they don't by themselves say which density forms. ", "face": {"name": "bare Mo(110)", "made": "The slab was cut from the bulk crystal, with 4 atomic layers. The lowest 2 are held at the bulk's places. It keeps the lattice constants of r²SCAN+rVV10, and was relaxed again in each layer's own cell."}, "molecule": {"formula": "C₁₀H₁₈", "smiles": "C#CCCCCCCCC", "R": "octyl"}, "equation": "R–C≡CH → RCC* + ½ H₂", "notation": "* marks what is on the face, and a negative energy is downhill from the clean face and the gas. A tilt is from the face's normal, and the thickness runs from the clean face's highest atom to each molecule's highest, both other than H, and is averaged over the cell's molecules. The change of work function is that of the vacuum level over the face, against that under the slab.", "layers": [{"molecules_per_nm²": 4.77, "area_per_molecule_Å²": 21.0, "molecules_in_the_cell": 1, "k_points": "9×10", "energy_of_the_equation_per_molecule_eV": {"rev-vdW-DF2": -3.96, "r²SCAN+rVV10": -4.24, "optB88-vdW": -4.05, "BEEF-vdW": -3.35}, "energy_per_area_in_rev-vdW-DF2_eV_per_nm²": -18.9, "change_of_work_function_eV": {"rev-vdW-DF2": -0.91, "r²SCAN+rVV10": -0.94, "optB88-vdW": -0.87, "BEEF-vdW": -0.75}, "work_function_of_the_clean_slab_eV": {"rev-vdW-DF2": 4.83, "r²SCAN+rVV10": 4.76, "optB88-vdW": 4.84, "BEEF-vdW": 4.79}, "tilt_of_each_tail_degrees": [36], "thickness_Å": 10.2, "gauche_bonds_within_the_cell's_tails": 0, "each_molecule's_bonds_to_the_face_Å": ["C–Mo 2.00, C–Mo 2.15, C–Mo 2.15, C–Mo 2.17, C–Mo 2.42, C–Mo 2.43"], "packings_relaxed_with_the_potential": 54, "DFT's_other_packings_above_it_eV_per_molecule": [0.02, 0.16]}, {"molecules_per_nm²": 4.09, "area_per_molecule_Å²": 24.5, "molecules_in_the_cell": 2, "k_points": "4×9", "energy_of_the_equation_per_molecule_eV": {"rev-vdW-DF2": -3.99, "r²SCAN+rVV10": -4.24, "optB88-vdW": -4.07, "BEEF-vdW": -3.48}, "energy_per_area_in_rev-vdW-DF2_eV_per_nm²": -16.3, "change_of_work_function_eV": {"rev-vdW-DF2": -0.86, "r²SCAN+rVV10": -0.89, "optB88-vdW": -0.82, "BEEF-vdW": -0.71}, "work_function_of_the_clean_slab_eV": {"rev-vdW-DF2": 4.84, "r²SCAN+rVV10": 4.77, "optB88-vdW": 4.85, "BEEF-vdW": 4.8}, "tilt_of_each_tail_degrees": [44, 39], "thickness_Å": 9.6, "gauche_bonds_within_the_cell's_tails": 0, "each_molecule's_bonds_to_the_face_Å": ["C–Mo 2.00, C–Mo 2.15, C–Mo 2.16, C–Mo 2.17, C–Mo 2.40, C–Mo 2.45", "C–Mo 2.00, C–Mo 2.15, C–Mo 2.16, C–Mo 2.17, C–Mo 2.39, C–Mo 2.47"], "packings_relaxed_with_the_potential": 78, "DFT's_other_packings_above_it_eV_per_molecule": [0.13, 0.14]}, {"molecules_per_nm²": 3.58, "area_per_molecule_Å²": 28.0, "molecules_in_the_cell": 1, "k_points": "8×8", "energy_of_the_equation_per_molecule_eV": {"rev-vdW-DF2": -4.09, "r²SCAN+rVV10": -4.36, "optB88-vdW": -4.15, "BEEF-vdW": -3.51}, "energy_per_area_in_rev-vdW-DF2_eV_per_nm²": -14.6, "change_of_work_function_eV": {"rev-vdW-DF2": -0.88, "r²SCAN+rVV10": -0.93, "optB88-vdW": -0.85, "BEEF-vdW": -0.74}, "work_function_of_the_clean_slab_eV": {"rev-vdW-DF2": 4.86, "r²SCAN+rVV10": 4.76, "optB88-vdW": 4.85, "BEEF-vdW": 4.79}, "tilt_of_each_tail_degrees": [50], "thickness_Å": 8.6, "gauche_bonds_within_the_cell's_tails": 0, "each_molecule's_bonds_to_the_face_Å": ["C–Mo 2.04, C–Mo 2.17, C–Mo 2.17, C–Mo 2.21, C–Mo 2.33, C–Mo 2.34"], "packings_relaxed_with_the_potential": 68, "DFT's_other_packings_above_it_eV_per_molecule": [0.03, 0.04]}], "between_the_densities": {"molecules_per_nm²_with_the_lowest_energy_per_molecule": {"rev-vdW-DF2": 3.58, "r²SCAN+rVV10": 3.58, "optB88-vdW": 3.58, "BEEF-vdW": 3.58}, "one_density_is_within_0.05_eV_of_the_lowest_in_every_method": true, "energy_of_each_added_molecule_eV": {"from 3.58 to 4.09 per nm²": {"rev-vdW-DF2": -3.3, "r²SCAN+rVV10": -3.4, "optB88-vdW": -3.6, "BEEF-vdW": -3.2}, "from 4.09 to 4.77 per nm²": {"rev-vdW-DF2": -3.7, "r²SCAN+rVV10": -4.2, "optB88-vdW": -3.9, "BEEF-vdW": -2.6}}, "note": "An added molecule's energy is a small difference between two layers, which magnifies their errors several times."}, "structure_of_one_layer": {"molecules_per_nm²": 4.77, "cell_Å": [[0.908, 5.134, 0.0], [-3.63, 2.567, 0.0], [0.0, 0.0, 36.0]], "atoms_Å": ["Mo -2.72 3.85 1.00 held", "Mo -1.82 5.13 3.22 held", "Mo -1.81 1.29 5.44", "Mo -0.88 2.55 7.75", "Mo 0.00 3.85 1.00 held", "Mo 0.00 0.00 3.22 held", "Mo -2.72 3.85 5.46", "Mo -1.82 5.15 7.63", "Mo -1.82 1.28 1.00 held", "Mo -0.91 2.57 3.22 held", "Mo -0.01 3.85 5.45", "Mo -0.01 0.00 7.62", "C -2.20 3.48 8.93", "C -3.30 4.26 9.33", "C -3.56 4.52 10.81", "C -2.47 5.42 11.42", "C -2.74 5.74 12.89", "C -1.64 6.59 13.54", "C -1.93 6.92 15.00", "C -0.84 7.76 15.67", "C -1.13 8.09 17.14", "C -0.03 8.94 17.78", "H -4.55 4.99 10.94", "H -3.58 3.56 11.35", "H -1.48 4.93 11.31", "H -2.41 6.36 10.83", "H -2.85 4.80 13.46", "H -3.71 6.26 12.98", "H -1.52 7.53 12.97", "H -0.67 6.06 13.46", "H -2.90 7.46 15.08", "H -2.07 5.98 15.57", "H 0.13 7.22 15.60", "H -0.70 8.70 15.10", "H -2.10 8.62 17.20", "H -1.26 7.16 17.71", "H 0.93 8.41 17.79", "H -0.28 9.20 18.82", "H 0.12 9.88 17.23"]}, "run_times": ["rev-vdW-DF2 relaxation of a molecule in VASP, with the learned potential PET-MAD-S choosing the steps (28 atoms): 249 s on 32 vCPUs (AMD EPYC).", "single points of a molecule in VASP, in rev-vdW-DF2, optB88-vdW, BEEF-vdW (28 atoms): 320 s on 32 vCPUs (AMD EPYC).", "single points of a molecule in VASP, in r²SCAN+rVV10 (28 atoms): 280 s on 32 vCPUs (AMD EPYC).", "rev-vdW-DF2 relaxation of a molecule in VASP, with the learned potential PET-MAD-S choosing the steps (2 atoms): 160 s on 8 vCPUs (AMD EPYC).", "single points of a molecule in VASP, in rev-vdW-DF2, optB88-vdW, BEEF-vdW (2 atoms): 206 s on 8 vCPUs (AMD EPYC).", "single points of a molecule in VASP, in r²SCAN+rVV10 (2 atoms): 183 s on 8 vCPUs (AMD EPYC).", "search over packings with the learned potential PET-MAD-S and D3, 2 runs (39 to 43 atoms): 161 to 171 s each on 16 vCPUs (Intel Xeon).", "rev-vdW-DF2 relaxation in VASP, with the learned potential PET-MAD-S choosing the steps, 16 runs (12 to 43 atoms): 670 to 2,884 s each on 16 vCPUs (AMD EPYC, Intel Xeon).", "single points in VASP, in rev-vdW-DF2, optB88-vdW, BEEF-vdW, 11 runs (12 to 43 atoms): 1,659 to 5,323 s each on 16 vCPUs (AMD EPYC, Intel Xeon).", "single points in VASP, in r²SCAN+rVV10, 6 runs (12 to 82 atoms): 1,664 to 5,561 s each on 32 vCPUs (AMD EPYC, Intel Xeon).", "single points in VASP, in rev-vdW-DF2, with spin, 2 runs (39 to 43 atoms): 1,341 to 1,456 s each on 16 vCPUs (AMD EPYC, Intel Xeon).", "search over packings with the learned potential PET-MAD-S and D3 (82 atoms): 426 s on 32 vCPUs (AMD EPYC).", "rev-vdW-DF2 relaxation in VASP, with the learned potential PET-MAD-S choosing the steps, 3 runs (82 atoms): 1,464 to 2,022 s each on 32 vCPUs (AMD EPYC).", "single points in VASP, in rev-vdW-DF2, optB88-vdW, BEEF-vdW, 3 runs (82 atoms): 1,900 to 4,494 s each on 32 vCPUs (AMD EPYC, Intel Xeon).", "single points in VASP, in rev-vdW-DF2, with spin (82 atoms): 943 s on 32 vCPUs (AMD EPYC)."]}